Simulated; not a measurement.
{"series": "Pairs of a vacancy of Be with a defect on a site of Be in wurtzite BeO, at the charge 0", "what_changes": "the partner", "about": "These values are gathered from the members' own records, and the series may have further members that aren't given here. A pair of members is compared in the methods that have both. The methods disagree on it if two put it in opposite orders, each by more than any stated margin, and it's otherwise too close to tell if one is within that margin. Signs are counted likewise. A percentage is null where the mean size is within the margin. Agreement between methods doesn't show that they're right.", "quantities": [{"quantity": "the relaxation volume, in Å³", "methods_and_checks": ["Plane-wave PAW DFT, from supercells' stresses, with each method on its own lattice. Against measurements, and as a share of their mean size, HSE06 missed the volumes of 12 dopants in Si, Ge, GaAs and diamond by 20% on average, the pressure shifts of 16 levels in Si, Ge, GaAs and InP by 19%, and the traceless dipoles of 6 defects in Si and diamond by 26%, with every clear sign right. Most of those levels' shifts are largely the band's own. No other host was checked, and so no oxide or nitride."], "members": [{"member": "B on a site of Be", "HSE06": -0.1, "DD-r²SCAN": 0.0, "r²SCAN": -0.7}, {"member": "Li on a site of Be", "HSE06": 7.1, "DD-r²SCAN": 7.8, "r²SCAN": 6.7}, {"member": "a vacancy of Be", "HSE06": 5.0, "DD-r²SCAN": 4.9, "HSEsol": 4.2}], "agreement": {"margin": 0.7, "all methods": {"on_each_member's_sign": {"agree": 2, "disagree": 0, "too_close_to_tell": 1}, "on_each_pair's_order": {"agree": 3, "disagree": 0}}, "DD-r²SCAN against HSE06": {"on_each_member's_sign": {"agree": 2, "disagree": 0, "too_close_to_tell": 1}, "on_each_pair's_order": {"agree": 3, "disagree": 0}, "mean_difference": 0.233, "mean_absolute_difference_as_percent_of_the_mean_size": 7.4, "mean_absolute_difference_in_changes_between_members_as_percent_of_their_mean_size": 11.1}, "r²SCAN against HSE06": {"on_each_member's_sign": {"agree": 1, "disagree": 0, "too_close_to_tell": 1}, "on_each_pair's_order": {"agree": 1, "disagree": 0}, "mean_difference": -0.5, "mean_absolute_difference_as_percent_of_the_mean_size": 13.9, "mean_absolute_difference_in_changes_between_members_as_percent_of_their_mean_size": 2.8}}}]}